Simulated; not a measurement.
{"series": "added HX (0.8 per nm², or 1/9 for each (1×1) cell of the unreconstructed face), on hydroxylated anatase TiO₂(001), with 4.7 terminal OH per nm²", "what_changes": "the halogen X", "about": "These values are gathered from the members' own records, and the series may have further members that aren't given here. A pair of members is compared in the methods that have both. The methods disagree on it if two put it in opposite orders, each by more than any stated margin, and it's otherwise too close to tell if one is within that margin. Signs are counted likewise. A percentage is null where the mean size is within the margin. Agreement between methods doesn't show that they're right.", "quantities": [{"quantity": "the mean energy of HX(g) → HX(surface, split or whole), in eV", "methods_and_checks": ["r²SCAN+rVV10, on the lowest structures that a search on learned potentials and DFT's relaxations found. A mean or a change counts from the starting surface. RPBE, rev-vdW-DF2 and HSE06 are single points on the r²SCAN+rVV10 structures and lattice, and of those only rev-vdW-DF2 has dispersion. The cell keeps the untreated lattice, so a modified layer can be strained. Energies have no zero-point, thermal or spin–orbit terms, and none is a barrier. These values haven't been checked against measurements."], "members": [{"member": "F", "note": "Back bonds broken in the cell: 1. Added atoms that lie beneath a neighbour, other than H on N, O or a halogen: 0. Still whole: 0 of the 1 HF. Formed, and still on the surface: 1 H₂O (1 bonded to an atom of the surface).", "r²SCAN+rVV10": -1.3, "RPBE": -0.8, "rev-vdW-DF2": -1.13, "HSE06": -1.07}, {"member": "Cl", "note": "Back bonds broken in the cell: 1. Added atoms that lie beneath a neighbour, other than H on N, O or a halogen: 0. Still whole: 0 of the 1 HCl. Formed, and still on the surface: 1 H₂O (1 bonded to an atom of the surface).", "r²SCAN+rVV10": -1.06, "RPBE": -0.31, "rev-vdW-DF2": -0.86, "HSE06": -0.64}], "agreement": {"margin": 0.03, "all methods": {"on_each_member's_sign": {"agree": 2, "disagree": 0}, "on_each_pair's_order": {"agree": 1, "disagree": 0}}, "RPBE against r²SCAN+rVV10": {"on_each_member's_sign": {"agree": 2, "disagree": 0}, "on_each_pair's_order": {"agree": 1, "disagree": 0}, "mean_difference": 0.625, "mean_absolute_difference_as_percent_of_the_mean_size": 53.0, "mean_absolute_difference_in_changes_between_members_as_percent_of_their_mean_size": 104.2}, "rev-vdW-DF2 against r²SCAN+rVV10": {"on_each_member's_sign": {"agree": 2, "disagree": 0}, "on_each_pair's_order": {"agree": 1, "disagree": 0}, "mean_difference": 0.185, "mean_absolute_difference_as_percent_of_the_mean_size": 15.7, "mean_absolute_difference_in_changes_between_members_as_percent_of_their_mean_size": 12.5}, "HSE06 against r²SCAN+rVV10": {"on_each_member's_sign": {"agree": 2, "disagree": 0}, "on_each_pair's_order": {"agree": 1, "disagree": 0}, "mean_difference": 0.325, "mean_absolute_difference_as_percent_of_the_mean_size": 27.5, "mean_absolute_difference_in_changes_between_members_as_percent_of_their_mean_size": 79.2}}}, {"quantity": "the rise of the vacuum level over the slab's inside, in eV", "methods_and_checks": ["r²SCAN+rVV10, on the lowest structures that a search on learned potentials and DFT's relaxations found. A mean or a change counts from the starting surface. RPBE, rev-vdW-DF2 and HSE06 are single points on the r²SCAN+rVV10 structures and lattice, and of those only rev-vdW-DF2 has dispersion. The cell keeps the untreated lattice, so a modified layer can be strained. Energies have no zero-point, thermal or spin–orbit terms, and none is a barrier. These values haven't been checked against measurements. A rebuilt layer's shift of levels depends on the structure that its search ended in, which all the methods share. In 76 such layers a second search moved it by a mean 22% (0.24 eV) in r²SCAN+rVV10, and by up to 2 eV, with a change of sign. It moved 78 plain overlayers' shifts by a mean 4%, and seven of those by 0.05 to 0.5 eV."], "members": [{"member": "F", "r²SCAN+rVV10": -0.17, "RPBE": -0.16, "rev-vdW-DF2": -0.16, "HSE06": -0.17}, {"member": "Cl", "r²SCAN+rVV10": -0.25, "RPBE": -0.22, "rev-vdW-DF2": -0.24, "HSE06": -0.28}], "agreement": {"margin": 0.03, "all methods": {"on_each_member's_sign": {"agree": 2, "disagree": 0}, "on_each_pair's_order": {"agree": 1, "disagree": 0}}, "RPBE against r²SCAN+rVV10": {"on_each_member's_sign": {"agree": 2, "disagree": 0}, "on_each_pair's_order": {"agree": 1, "disagree": 0}, "mean_difference": 0.02, "mean_absolute_difference_as_percent_of_the_mean_size": 9.5, "mean_absolute_difference_in_changes_between_members_as_percent_of_their_mean_size": 25.0}, "rev-vdW-DF2 against r²SCAN+rVV10": {"on_each_member's_sign": {"agree": 2, "disagree": 0}, "on_each_pair's_order": {"agree": 1, "disagree": 0}, "mean_difference": 0.01, "mean_absolute_difference_as_percent_of_the_mean_size": 4.8, "mean_absolute_difference_in_changes_between_members_as_percent_of_their_mean_size": 0.0}, "HSE06 against r²SCAN+rVV10": {"on_each_member's_sign": {"agree": 2, "disagree": 0}, "on_each_pair's_order": {"agree": 1, "disagree": 0}, "mean_difference": -0.015, "mean_absolute_difference_as_percent_of_the_mean_size": 7.1, "mean_absolute_difference_in_changes_between_members_as_percent_of_their_mean_size": 37.5}}}, {"quantity": "the energy to take off H₂O(g), in eV", "methods_and_checks": ["r²SCAN+rVV10. Each value is one local removal from the lowest structure that a search found, with ligands from within 5 Å. What stays behind was only relaxed, so a value is an upper bound, and can jump by several eV between members with the atom that was within reach and how well its hole heals. All the methods share those structures, so their agreement doesn't make such a jump a trend in etching. None has been checked against a measurement. RPBE, rev-vdW-DF2 and HSE06 are single points on the r²SCAN+rVV10 structures and lattice, and of those only rev-vdW-DF2 has dispersion. The cell keeps the untreated lattice, so a modified layer can be strained. Energies have no zero-point, thermal or spin–orbit terms, and none is a barrier."], "members": [{"member": "F", "note": "Bonds cut: 1 Ti–O. It had 2 of its 2 ligands already.", "r²SCAN+rVV10": 0.89, "RPBE": 0.22, "rev-vdW-DF2": 0.73, "HSE06": 0.61}, {"member": "Cl", "note": "Bonds cut: 1 Ti–O. It had 2 of its 2 ligands already.", "r²SCAN+rVV10": 0.97, "RPBE": 0.16, "rev-vdW-DF2": 0.78, "HSE06": 0.55}], "agreement": {"margin": 0.03, "all methods": {"on_each_member's_sign": {"agree": 2, "disagree": 0}, "on_each_pair's_order": {"agree": 0, "disagree": 1}}, "RPBE against r²SCAN+rVV10": {"on_each_member's_sign": {"agree": 2, "disagree": 0}, "on_each_pair's_order": {"agree": 0, "disagree": 1}, "mean_difference": -0.74, "mean_absolute_difference_as_percent_of_the_mean_size": 79.6, "mean_absolute_difference_in_changes_between_members_as_percent_of_their_mean_size": 175.0}, "rev-vdW-DF2 against r²SCAN+rVV10": {"on_each_member's_sign": {"agree": 2, "disagree": 0}, "on_each_pair's_order": {"agree": 1, "disagree": 0}, "mean_difference": -0.175, "mean_absolute_difference_as_percent_of_the_mean_size": 18.8, "mean_absolute_difference_in_changes_between_members_as_percent_of_their_mean_size": 37.5}, "HSE06 against r²SCAN+rVV10": {"on_each_member's_sign": {"agree": 2, "disagree": 0}, "on_each_pair's_order": {"agree": 0, "disagree": 1}, "mean_difference": -0.35, "mean_absolute_difference_as_percent_of_the_mean_size": 37.6, "mean_absolute_difference_in_changes_between_members_as_percent_of_their_mean_size": 175.0}}}]}